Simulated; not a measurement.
{"reaction": "IrCl3 + SiH3N(CH3)2 → Ir(N(CH3)2)Cl2 + SiH3Cl", "what": "Exchange of ligands in the gas: Cl on Ir changes places with N(CH3)2 on the Si of SiH3N(CH3)2.", "about": "One reaction of two uncharged molecules in the gas. The first is a precursor for atomic layer or chemical vapour deposition, a fragment of one or the product of its earlier exchanges, and the other a co-reactant, etchant, by-product or radical that it may meet. Such reactions run where doses overlap, and are only analogues of those on a surface. The reaction was listed by rule, so the same pair may react faster in another way, and its molecules may never have been made. Each is taken as a monomer, though some, such as BH3 and many of Al's, dimerise. Formulas show which atoms are joined, and no multiple bonds.", "method": {"program": "PySCF 2.15.1, in Gaussian basis sets with density fitting. Elements beyond Kr have scalar-relativistic core potentials, and lighter ones no relativity.", "search": "The learned potential OrbMol-v2 searched each molecule's shapes, conformers and spins. It sought the path from random guesses with the bonds half made, and by drawing the free molecules together, and followed each saddle down on both sides. Isomers of one complex are taken to interconvert freely.", "structures": "The lowest few forms of each molecule and the lowest path's saddles were relaxed in ωB97X-D3(BJ), in def2-TZVP with def2-SVP on C and H. So were that path's intermediates, and the reactants' complex and the deepest one where the potential binds them by over 34 kJ/mol, in one whole spin. That functional also gave the harmonic vibrations (by finite differences), the dipoles, the Mayer bond orders and the Hirshfeld charges, whose free atoms are spherical, spin-restricted Hartree–Fock ones.", "energies": "Single points on those structures in def2-TZVPD, with no counterpoise correction. ωB97M-V is the main method, and each molecule has the spin that is lowest in it. Open shells are unrestricted, and so is a singlet saddle, pair's complex or molecule with a partly filled d shell, where ωB97X-D3(BJ) finds that lower. Those states were tested for stability only in that functional, from which the others start. The d⁰ molecules of Cr, Ru and Os were tested too, unless a doubt says otherwise, but are taken as open shells only where all four functionals prefer that by 8 kJ/mol or more, since exact exchange favours it. Other singlet molecules are restricted and untested. r²SCAN has no exact exchange, and usually puts barriers too low. Spin–orbit coupling is left out, but for the levels of free O, OH and halogen atoms, which are from separate first-order PBE0 runs in our DFT code.", "CCSD(T)": "On restricted Hartree–Fock orbitals with a frozen core, in def2-TZVPP, plus MP2's change on going to def2-QZVPP. It isn't extrapolated to a complete basis. Transition metals' outer s and p shells, and the d shells of Ga to Br and In to I, are correlated in these valence bases with no counterpoise correction, which overbinds their saddles and complexes (by up to 26 kJ/mol, or 39%, in a few tests in MP2).", "thermal_terms": "Ideal gases at 1 bar, of rigid rotors with unscaled harmonic vibrations, each in one conformer. The entropy of modes under about 100 cm⁻¹ is damped by Grimme's formula. All the methods share these terms.", "rates": "Transition-state theory from the free reactants over each saddle, with Eckart's tunnelling. That is in series with their meeting, as hard spheres 5 Å across, and with the products' parting, by detailed balance with such a meeting (or for a single product, with its falling apart at kT/h). They're forward rates, in the limit of high pressure, with any complex in a steady state. An error of 10 kJ/mol changes one eightfold at 300 °C. The shared entropies' error can be tenfold too, and isn't in the spread."}, "known_errors": ["Against measurements on small molecules, ωB97M-V missed three of our five marks. Its reaction enthalpies are off by 7 kJ/mol on average (8%) in 27 cases with no transition metal, which passed, and by 20 (24%) in 14 with one, which missed. Its 16 rates of abstraction are off threefold on average, which passed. Its 12 other rates are off twentyfold, and their changes between like cases by 106%, which missed. The worst are its only two of transition metals: Ti(NMe2)4 with NH3 is ten million times too slow, for no known reason, and Fe(CO)4 with H2, which changes spin, 20,000 times too fast. Its 20 activation energies are off by 7 kJ/mol (42%), which missed. In that order CCSD(T), which lacks that Ti case, is off by 6%, 16%, elevenfold, eightfold and 21%. Four more cases have no calculated rate. Nearly all the rates are of silanes and germanes, and none is of Mo, W, Ru, Rh or Ir, nor of an exchange between centres, a silylation, an addition to an oxo or a transfer of O.", "In 47 random cases with a rate, most of them small, a separate search from other random starts gave one over ten times higher in 1 (2%), by 300,000 times, and over ten times lower in 2.", "DFT refines only the potential's lowest saddle for a stage, unless that fails. "], "molecules": {"IrCl3": {"spin": "triplet", "other_spins_over_it_kJ_mol": {"singlet": {"ωB97M-V": 14.1, "PW6B95-D3(BJ)": 18.3, "PBE0-D3(BJ)": 24.4, "r²SCAN-D4": 32.8}}, "reacting_bonds": ["Ir–Cl 2.18 Å, order 1.14"], "charges_e": ["Ir +0.28"], "dipole_D": 1.08, "symmetry_number": 2}, "SiH3N(CH3)2": {"spin": "singlet", "reacting_bonds": ["Si–N 1.72 Å, order 1.11"], "charges_e": ["Si +0.34"], "dipole_D": 1.06, "symmetry_number": 1}, "Ir(N(CH3)2)Cl2": {"spin": "singlet", "other_spins_over_it_kJ_mol": {"triplet": {"ωB97M-V": 24.5, "PW6B95-D3(BJ)": 27.5, "PBE0-D3(BJ)": 25.3, "r²SCAN-D4": 20.9}}, "reacting_bonds": ["Ir–N 1.78 Å, order 1.46"], "charges_e": ["Ir +0.15"], "dipole_D": 5.69, "symmetry_number": 2}, "SiH3Cl": {"spin": "singlet", "reacting_bonds": ["Si–Cl 2.05 Å, order 1.13"], "charges_e": ["Si +0.34"], "dipole_D": 1.34, "symmetry_number": 3}}, "reaction_enthalpy_at_298_K_kJ_mol": {"ωB97M-V": -104.2, "PW6B95-D3(BJ)": -104.1, "PBE0-D3(BJ)": -105.2, "r²SCAN-D4": -103.4, "CCSD(T)": -132.8, "range": "29.4 kJ/mol, 27% of their mean size", "signs": "agree"}, "of_which_zero_point_kJ_mol": 0.9, "reaction_entropy_at_298_K_J_mol_K": -29.7, "ωB97M-V_reaction_free_energy_at_1_bar_kJ_mol": {"100 °C": -92.9, "200 °C": -89.7, "300 °C": -86.4, "400 °C": -83.1}, "paths": [{"whole_spin": "singlet", "tries": 88, "path": "The lowest found. A lower one may exist.", "stages": [{"imaginary_mode_cm-1": "128i", "enthalpy_over_the_free_reactants_at_298_K_kJ_mol": {"ωB97M-V": -65.3, "PW6B95-D3(BJ)": -55.9, "PBE0-D3(BJ)": -53.1, "r²SCAN-D4": -43.6, "CCSD(T)": -66.7, "range": "23.1 kJ/mol, 41% of their mean size", "signs": "agree"}, "of_which_zero_point_kJ_mol": 7.0, "entropy_at_298_K_J_mol_K": -212.0, "parting": ["Ir–Cl 2.43 Å, order 0.38", "Si–N 2.65 Å, order 0.17"], "forming": ["Ir–N 1.94 Å, order 0.94", "Si–Cl 2.13 Å, order 0.92"], "charge_on_the_first_reactants_atoms_e": -0.16, "structure_Å": "Ir 0.00 0.00 0.00; Cl -0.49 0.85 1.98; Cl -1.17 1.75 -1.21; Cl 0.91 -1.86 0.88; C 2.05 1.91 -0.67; H 2.61 1.82 0.27; H 2.74 2.26 -1.46; H 1.26 2.65 -0.54; N 1.49 0.61 -1.07; C 2.58 -0.34 -1.31; H 2.19 -1.33 -1.57; H 3.17 0.04 -2.16; H 3.24 -0.45 -0.43; Si -0.17 1.26 -3.03; H -1.18 1.79 -3.97; H 1.07 2.02 -3.25; H -0.11 -0.20 -3.19"}]}, {"whole_spin": "triplet", "tries": 176, "path": "The lowest found. A lower one may exist.", "stages": [{"saddle_between": "the reactants' complex and the products' complex, by descents on the potential, whose saddle is like this one", "imaginary_mode_cm-1": "166i", "enthalpy_over_the_free_reactants_at_298_K_kJ_mol": {"ωB97M-V": -77.4, "PBE0-D3(BJ)": -76.6, "r²SCAN-D4": -76.5, "range": "0.9 kJ/mol, 1% of their mean size", "signs": "agree"}, "of_which_zero_point_kJ_mol": 6.0, "entropy_at_298_K_J_mol_K": -201.2, "parting": ["Ir–Cl 2.43 Å, order 0.41", "Si–N 2.41 Å, order 0.28"], "forming": ["Ir–N 1.95 Å, order 0.83", "Si–Cl 2.15 Å, order 0.88"], "charge_on_the_first_reactants_atoms_e": -0.11, "spin_on_them": 1.78, "structure_Å": "Ir 0.00 0.00 0.00; Cl 1.68 0.72 1.60; Cl -1.47 -0.48 -1.61; Cl -1.21 -0.83 1.71; C 1.74 -0.60 -2.32; H 1.74 -1.62 -1.90; H 2.72 -0.38 -2.76; H 0.97 -0.55 -3.11; N 1.44 0.36 -1.26; C 1.37 1.73 -1.78; H 0.53 1.84 -2.49; H 2.31 1.99 -2.30; H 1.23 2.45 -0.96; Si 3.30 0.23 0.27; H 3.25 -1.17 -0.17; H 4.33 0.28 1.35; H 3.73 1.28 -0.67"}], "lowest_complexes_found": [{"what": "the reactants' complex", "enthalpy_over_the_free_reactants_at_298_K_kJ_mol": {"ωB97M-V": -165.3, "PBE0-D3(BJ)": -173.8, "r²SCAN-D4": -177.5, "range": "12.2 kJ/mol, 7% of their mean size", "signs": "agree"}, "entropy_at_298_K_J_mol_K": -199.4, "parting": ["Ir–Cl 2.27 Å, order 0.93", "Si–N 1.74 Å, order 1.02"], "forming": ["Ir–N 2.45 Å, order 0.31", "Si–Cl 3.32 Å, order 0.05"], "other_bonds_between_the_two": ["Ir–Si 2.32 Å, order 0.65", "Ir–H 1.66 Å, order 0.49"], "charge_on_the_first_reactants_atoms_e": -0.39, "spin_on_them": 1.7}]}], "rates": {"whole_spin": "triplet", "°C": [100, 200, 300, 400], "log10_rate_constant_cm3_per_molecule_and_s": {"ωB97M-V": [-9.5, -9.5, -9.8, -10.5], "PBE0-D3(BJ)": [-9.5, -9.5, -9.8, -10.6], "r²SCAN-D4": [-9.5, -9.5, -9.8, -10.6], "range": [0.0, 0.0, 0.0, 0.1]}, "ωB97M-V_log10_chance_per_collision": [0.0, 0.0, -0.3, -1.1], "ωB97M-V_limited_at_300_°C_by": "a saddle", "ωB97M-V_tunnelling_factor_at_the_highest_saddle": [1.0, 1.0, 1.0, 1.0]}, "doubts": ["An open 5d shell has strong spin–orbit coupling, which is left out, and can move these energies by tens of kJ/mol.", "Some of these results are doubtful; see the notes after them."], "notes_on_the_results": {"doubts": ["The triplet saddle didn't converge in PW6B95-D3(BJ).", "A complex didn't converge in PW6B95-D3(BJ).", "The rate is the triplet path's, which the products in their lowest spins can reach only by a change of spin. That crossing wasn't calculated, and can make it far slower, unless they can first form in that spin at little cost.", "Its highest saddle lies below the free reactants in electronic energy, where transition-state theory overstates the rate. No barrier was sought on the way into the complex before it."]}, "run_times": ["search over shapes, conformers and spins, with the learned potential OrbMol-v2, 4 runs (4 to 13 atoms): 12 to 70 s each on 4 vCPUs (AMD EPYC, Intel Xeon).", "ωB97X-D3(BJ) relaxations and vibrations, and single points in four functionals, in PySCF (4 atoms): 2,136 s on 16 vCPUs (AMD EPYC).", "ωB97X-D3(BJ) relaxations and vibrations, and single points in four functionals, in PySCF, 2 runs (5 to 13 atoms): 37 to 245 s each on 4 vCPUs (AMD EPYC).", "ωB97X-D3(BJ) relaxations and vibrations, and single points in four functionals, in PySCF (12 atoms): 1,009 s on 8 vCPUs (AMD EPYC).", "search for a reaction's path, with the learned potential OrbMol-v2, 3 runs (17 atoms): 421 to 678 s each on 16 vCPUs (AMD EPYC, Intel Xeon).", "ωB97X-D3(BJ) saddle search and vibrations, and single points in four functionals, in PySCF, 2 runs (17 atoms): 1,480 to 7,095 s each on 8 vCPUs (AMD EPYC).", "CCSD(T) in a triple-zeta basis, and MP2 in that and a quadruple-zeta one, in PySCF (17 atoms): 6,073 s on 32 vCPUs (AMD EPYC).", "ωB97X-D3(BJ) relaxation of a complex, its vibrations, and single points in four functionals, in PySCF (17 atoms): 7,994 s on 8 vCPUs (AMD EPYC).", "CCSD(T) in a triple-zeta basis, and MP2 in that and a quadruple-zeta one, in PySCF, 2 runs (4 to 13 atoms): 349 to 628 s each on 8 vCPUs (AMD EPYC).", "CCSD(T) in a triple-zeta basis, and MP2 in that and a quadruple-zeta one, in PySCF (12 atoms): 1,487 s on 16 vCPUs (Intel Xeon).", "CCSD(T) in a triple-zeta basis, and MP2 in that and a quadruple-zeta one, in PySCF (5 atoms): 24 s on 4 vCPUs (AMD EPYC)."]}